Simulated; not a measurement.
{"property": "binding of a point defect to a dislocation", "host": "Ir", "host_structure": "fcc", "dislocation": "1/2⟨110⟩ 60° dislocation", "burgers_vector": "1/2⟨110⟩, 2.71 Å long", "line": "⟨110⟩", "glide_plane": "{111}", "defect": "Y in place of Ir", "series": ["Substitutes for Ir, and its vacancy, at the 1/2⟨110⟩ 60° dislocation in Ir, by defect", "Y in place of Ir at the dislocations of Ir, by dislocation", "Substitutional Y at the 1/2⟨110⟩ 60° dislocation in fcc elements, by host"], "definition": "The defect's energy in the perfect crystal less that at its best place found at the core, each over the same cell without it, so that a positive value means attraction. The defect is defined by the atoms added and removed, and may take any shape.", "cell": "A periodic cell of 630 atoms, 8.1 Å long along the line, has two straight dislocations of opposite sign. Each lies 24 Å from the nearest other, and the cell was strained to cancel its mean normal stresses across the line, which leaves shear stresses of up to 2.5 GPa. Like dislocations repeat every 41 Å on a glide plane, which makes a split or spread core narrower than a lone one. One dislocation takes the defect.", "method": "Plane-wave PAW DFT in our DFT code, at 0 K, with no vibrations or spin–orbit coupling. Every run has a cutoff of 330 eV (the middle of its fade, and below the program's default for many elements), with our DFT code's larger frozen core for Ir, and Gaussian smearing of 0.25 eV. PBEsol relaxed the structures, at its own lattice. The values in r²SCAN and RPBE are single points on those, scaled to each one's own volume. Each supercell's energy follows our DFT code's search for lower electronic states, magnetic ones included. The reference is a perfect supercell of 243 atoms with the same length along the line. Forces are under 0.02 eV/Å, with the atoms over 11 Å across the line from the defect held, on a 1×1×2 k-mesh that is shifted by a quarter step. Half-shifted meshes of 2×3×8 and 3×3×8 in the two cells, run from the same moments with no new search, change PBEsol's binding by +0.05 eV, which is added to each method's value. They also decide between places within 0.08 eV.", "search": "At the core the learned potential PET-MAD made 42 relaxations, from unlike sites and from random leaps. DFT relaxed 5 structures: the lowest of those and some sites picked for their strain or bonding. The perfect crystal was searched likewise, with 1 in DFT.", "known_errors": "This kind of calculation narrowly missed its check against measurements. r²SCAN gave 9 of 13 bindings within a factor of 1.5 (median error 18%), while H in Al, N in Fe, O in Ta and Ag in Al were 36 to 70% too weak. Differences between like cases had 13 of 16 signs right, but a median error of 53%, where 50% was allowed. That covers only the hosts Al, Fe, Ni, Cu, Ag, Ta and W. In a test with embedded-atom potentials, this cell bound a vacancy 15% more strongly in Al and 26% more strongly in Cu than a cell over twice as wide. In 5 DFT repeats, a line at least half as long again changed the binding by 0.015 eV (3%) on average. In 11 random cases, a search twice as wide and from another seed changed none by over 0.03 eV (3%). On nine bindings in Al, Cu, Mo and W, eight of them in smaller cells, r²SCAN in VASP differed by 0.012 eV (2%) on average, and by at most 0.035 eV (9%). On 27 in Al, Nb and Ta it differed by 0.029 eV (4%) on average, and most for Fe, whose moments differed too: by 0.12 eV (14%) in Ta, and by 0.23 eV in Nb, where our DFT code found no binding. In 58 tests of r²SCAN, PBEsol and RPBE on small cells, these settings gave forces within 0.5% of those at 600 eV with the default cores.", "binding_energy_eV": {"PBEsol": 1.81, "r²SCAN": 1.99, "RPBE": 1.81}, "agreement": "All find attraction. They span 0.18 eV, or 10% of their mean size.", "by_place": {"about": "PBEsol's binding at each unlike place that it relaxed, on the relaxations' mesh, plus the finer meshes' change of the best place's binding. So the other rows can be 0.1 eV off.", "columns": ["x from the core's middle (Å)", "y", "the clean site's volume (% over the crystal's)", "nearest atoms", "binding (eV)"], "rows": [[-3.3, 1.3, 8.2, "13 Ir at 2.74–3.19 Å", 1.81], [-0.9, 1.3, 5.9, "13 Ir at 2.71–3.32 Å", 1.56], [0.2, -12.1, -0.2, "12 Ir at 2.73–2.79 Å", 0.07, "between the dislocations"], [-3.5, -0.8, -2.1, "12 Ir at 2.65–3.19 Å", -0.23], [-2.8, -3.2, -3.2, "12 Ir at 2.66–2.82 Å", -0.37]]}, "structures_in_PBEsol": {"about": "Of the main states. Atoms are given in Å from the guest, with z along the line, and at the core y normal to {111}. The crystal's nearest neighbours are 2.71 Å apart. A Löwdin charge depends on its basis, and suits only a comparison of the two places.", "clean_core": {"atoms_unlike_the_crystal's_by_common_neighbour_analysis_in_2.71_ang_of_line": {"hcp": 7, "other": 3}}, "at_the_core": {"ang_from_the_core's_middle": 3.6, "side": "away from the extra half-plane (stretched)", "clean_site's_Voronoi_volume_percent_over_the_crystal's": 8.2, "nearest_atoms": "13 Ir at 2.74–3.19 Å", "ang_off_its_site": 0.09, "host_atoms_that_moved_over_0.3_bonds": 0, "Lowdin_charge_e": -0.25, "moment_added_to_the_cell_muB": 0.0, "atoms": ["Y 0.00 0.00 0.00", "Ir -0.16 -2.37 1.37", "Ir -1.02 2.25 -1.21", "Ir -0.53 -0.10 -2.74", "Ir -0.15 -2.39 -1.45", "Ir 1.73 2.22 0.25", "Ir 0.19 -0.01 2.83", "Ir -0.95 2.21 1.55", "Ir 2.74 0.00 -1.25", "Ir 2.05 -2.22 -0.06", "Ir 2.64 0.03 1.48", "Ir -2.79 0.11 -1.28", "Ir -2.77 0.10 1.44", "Ir -2.35 -2.16 0.00", "Ir 1.47 2.04 -2.46", "Ir 1.64 2.17 2.94", "Ir 2.05 -2.23 2.65"]}, "in_the_perfect_crystal": {"nearest_atoms": "12 Ir at 2.73–2.78 Å", "ang_off_its_site": 0.0, "host_atoms_that_moved_over_0.3_bonds": 0, "Lowdin_charge_e": -0.42, "moment_added_to_the_cell_muB": 0.0, "atoms": ["Y 0.00 0.00 0.00", "Ir 0.00 0.00 -2.73", "Ir 0.00 0.00 2.73", "Ir 0.80 -2.27 -1.38", "Ir -2.40 0.00 -1.38", "Ir -0.80 2.27 1.38", "Ir 2.41 0.00 1.38", "Ir -0.80 2.27 -1.38", "Ir 0.80 -2.27 1.38", "Ir 2.41 0.00 -1.38", "Ir -2.41 0.00 1.38", "Ir -1.60 -2.27 0.00", "Ir 1.60 2.27 0.00", "Ir -1.56 -2.20 -2.70", "Ir 1.56 2.20 2.70", "Ir 1.56 2.20 -2.70", "Ir -1.56 -2.20 2.70", "Ir -3.12 2.21 0.00", "Ir 3.12 -2.21 0.00"]}}, "run_times": ["PBEsol relaxation of the host alone in the dipole's cell, with a search for lower electronic states, in our DFT code (630 atoms): 256 s on one H200.", "a search of a defect's sites and shapes, with the learned potential PET-MAD, 2 runs (243 to 630 atoms): 163 to 239 s each on 16 vCPUs (AMD EPYC, Intel Xeon).", "PBEsol relaxation of the defect in the dipole's cell, with a search for lower electronic states, in our DFT code, 5 runs (630 atoms): 217 to 227 s each on one H100.", "PBEsol single point of the host alone in the dipole's cell, on a finer mesh, in our DFT code (630 atoms): 369 s on one H200.", "PBEsol single point of the defect in the dipole's cell, on a finer mesh, in our DFT code (630 atoms): 943 s on one H100.", "r²SCAN single point of the defect in the dipole's cell, with a search for lower electronic states, in our DFT code (630 atoms): 303 s on one H100.", "r²SCAN single point of the host alone in the dipole's cell, with a search for lower electronic states, in our DFT code (630 atoms): 294 s on one H200.", "RPBE single point of the defect in the dipole's cell, with a search for lower electronic states, in our DFT code (630 atoms): 183 s on one H100.", "RPBE single point of the host alone in the dipole's cell, with a search for lower electronic states, in our DFT code (630 atoms): 198 s on one H200.", "PBEsol relaxation of the host alone in the perfect supercell, with a search for lower electronic states, in our DFT code (243 atoms): 751 s on 16 vCPUs (AMD EPYC).", "PBEsol relaxation of the defect in the perfect supercell, with a search for lower electronic states, in our DFT code (243 atoms): 1,246 s on 16 vCPUs (AMD EPYC).", "PBEsol single point of the host alone in the perfect supercell, on a finer mesh, in our DFT code (243 atoms): 41 s on one H200.", "PBEsol single point of the defect in the perfect supercell, on a finer mesh, in our DFT code (243 atoms): 41 s on one H200.", "r²SCAN single point of the defect in the perfect supercell, with a search for lower electronic states, in our DFT code (243 atoms): 1,857 s on 16 vCPUs (AMD EPYC).", "r²SCAN single point of the host alone in the perfect supercell, with a search for lower electronic states, in our DFT code (243 atoms): 1,219 s on 16 vCPUs (AMD EPYC).", "RPBE single point of the defect in the perfect supercell, with a search for lower electronic states, in our DFT code (243 atoms): 1,107 s on 16 vCPUs (AMD EPYC).", "RPBE single point of the host alone in the perfect supercell, with a search for lower electronic states, in our DFT code (243 atoms): 890 s on 16 vCPUs (AMD EPYC)."]}